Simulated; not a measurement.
{"material": "P4₂/mnm RuO₂(110) on Pc Ag₂ZnSiS₄(010)", "family": "metals on semiconductors and insulators", "design": {"substrate": "Ag2ZnSiS4", "film": "RuO2", "fit": 1}, "method": "One abrupt interface between two stoichiometric slabs in vacuum, at 0 K, with the film strained to the substrate. Each crystal was relaxed beforehand in r²SCAN+rVV10 in VASP. The learned potential PET-MAD ranked its faces and endings, and with D3 chose the arrangement, and but for a ferromagnet set the film's thinning and inner displacements and each slab's far face, which DFT holds as they are. r²SCAN+rVV10 in our DFT code (PAW, 480 eV, dipole correction) relaxed up to 6 Å on each side of the interface, and the same atoms of each slab alone, for up to three pairs of endings. The values are those of the pair with the highest work of separation less what its two cuts cost in the potential. Band edges are those of the unstrained bulk crystals in HSE06, plus any spin–orbit shift from r²SCAN in VASP, lined up by the atoms' potentials in each slab's middle, and followed to the interface along any field there.", "check_against_measurements": {"summary": "The barriers were compared with published measurements on 249 pairs, whatever face was measured and with a pair's two barriers related by its measured gap, and were 0.45 eV off for electrons and 0.53 for holes (root mean square), with the largest misses on wide gaps. Their differences between two substrates under one metal beat predicting none, though for electrons only narrowly without the gaps of over 5 eV, but those between two metals on one substrate didn't: they were 0.44 eV off against 0.38, though 70% of those measured at 0.2 eV or more had the right sign. The works were compared with those of 62 pairs, mostly from liquid drops on ceramics or glass and then raised by 28% (the median by which the solid metals' calculated surface energies exceed their liquids' measured surface tensions), and were 0.76 J/m² too high on average, most of all on nitrides, SiC and diamond, and their differences were worse than predicting none (1.04 against 0.54 J/m²). The dipole is unchecked. Where two metals' barriers were calculated to differ by 0.65 eV or more, the measured difference was typically a third of that, so a ranking of metals is the calculation's, and may not hold in real contacts. The 25 electron barriers that were calculated at 0.6 eV or less, with 1.5 eV or more for holes, were 0.5 eV too low on average. About a fifth of the library was added after this comparison: most of its magnets, ordered alloys and semimetals, every crystal of over 24 atoms, and those with Pr, Nd or a noble gas. Eleven electron barriers with those metals, seven of them Cr's, were then 0.77 eV off, or 0.43 without Cr on BN, which was 2.2 eV too low. Three more were stopped unfinished.", "properties": {"electron barrier": {"bar": "missed, with an error in a change of substrate of 0.63 eV, against a bar of 0.40 and 1.31 for predicting no change", "least_change_taken_as_resolved": "0.65 eV"}, "hole barrier": {"bar": "missed, with an error in a change of substrate of 0.80 eV, against a bar of 0.40 and 1.71 for predicting no change", "least_change_taken_as_resolved": "0.8 eV"}}, "failed": {"a barrier's change between two metals on one substrate": "an error of 0.44 eV, against a bar of 0.40 and 0.38 for predicting no change", "work of separation": "an error in a change of 1.04 J/m², against a bar of 0.45 and 0.54 for predicting no change"}}, "known_limit": "Against measurements of liquid metals on crystals with a gap, this method's works of separation did worse than predicting no change. They are those of ideal, clean faces, and can be many times the measured ones, above all on diamond, SiC and nitrides.", "warnings": ["Nothing tests whether the two crystals would react, or whether this interface could be grown. Other faces, endings or oxygen contents can give very different values."], "substrate": {"formula": "Ag2ZnSiS4", "space_group": "Pc", "lattice_lengths_A": [6.402, 6.529, 10.095], "face": "(010)", "cells_in_the_ending": 1, "outer_planes_before_relaxing": "AgZnS₂, SiS at 1.0 Å, AgS at 1.3 Å", "hse06_gap_eV": 2.98, "spin_orbit_coupling_included": true, "bare_ionisation_energy_eV": 6.69, "bare_electron_affinity_eV": 3.71}, "film": {"formula": "RuO2", "space_group": "P4_2/mnm", "lattice_lengths_A": [4.469, 4.469, 3.11], "face": "(110)", "cells_in_the_ending": 1, "outer_planes_before_relaxing": "O, Ru₂O₂ at 1.2 Å, O at 2.5 Å", "bare_work_function_eV": 5.49}, "fit": "5 cells of RuO₂(110) on 2 of Ag₂ZnSiS₄(010), with [1-10] along [100], in 100.6 Å² and 216 atoms; the film is strained by +1.6% and +0.8% in the plane and −0.3% along its normal", "values": {"electron_barrier_eV": 2.06, "hole_barrier_eV": 0.92, "work_of_separation_J_per_m2": 1.12, "shortest_distance_across_A": 1.91, "interface_dipole_eV": -0.28}, "standard_errors": {}, "definitions": {"electron_barrier_eV": "The substrate's conduction edge less the Fermi level.", "hole_barrier_eV": "The Fermi level less the substrate's valence edge.", "work_of_separation_J_per_m2": "The energy to part the interface into two relaxed slabs, with the film still strained.", "shortest_distance_across_A": "The shortest distance between an atom of the substrate and one of the film.", "interface_dipole_eV": "How far joining raises the film's levels against the substrate's, from where a common vacuum level puts them."}, "search": ["the learned potential PET-MAD, with D3's dispersion, relaxed 32 placings, and has a work of separation of 1.05 J/m² for this one", "Ag₂ZnSiS₄ ends, before relaxing and in one cell of its face, in AgZnS₂, SiS at 1.0 Å, AgS at 1.3 Å", "RuO₂ ends, before relaxing and in one cell of its face, in O, Ru₂O₂ at 1.2 Å, O at 2.5 Å"], "other_endings": [], "bonding": "shortest distance across 1.91 Å (O–Zn, the film's atom first); contacts within 1.17 times their covalent radii and 0.7 Å of both atoms' shortest: O–Zn 2.0 per nm² at 1.91–1.95 Å, O–Ag 1.0 per nm² at 2.25 Å, Ru–S 4.0 per nm² at 2.49–2.68 Å, Ru–Ag 2.0 per nm² at 3.06–3.30 Å", "structure": {"cell_A": [[6.402, 0.0, 0.0], [-0.13, 15.715, 0.0], [0.0, 0.0, 44.8]], "symbols": "S Ag S Zn S Si Ag S S Ag Si S Zn S Ag S S Ag S Zn S Si Ag S S Ag Si S Zn S Ag S S Ag S Zn S Si Ag S S Ag Si S Zn S Ag S S Ag S Zn S Si Ag S S Ag Si S Zn S Ag S S Ag S Zn S Si Ag S S Ag Si S Zn S Ag S S Ag S Zn S Si Ag S S Ag Si S Zn S Ag S O Ru Ru O O O O Ru Ru O O O O Ru Ru O O O O Ru Ru O O O O Ru Ru O O O O Ru Ru O O O O Ru Ru O O O O Ru Ru O O O O Ru Ru O O O O Ru Ru O O O O Ru Ru O O O O Ru Ru O O O O Ru Ru O O O O Ru Ru O O O O Ru Ru O O O O Ru Ru O O O O Ru Ru O O O O Ru Ru O O O O Ru Ru O O O O Ru Ru O O O", "substrate_atoms": 96, "positions_from_the_learned_potential_A": [[3.69, 6.22, 6.93], [5.93, 5.83, 7.81], [4.04, 1.84, 7.25], [6.16, 1.88, 7.99], [1.08, 0.06, 7.86], [3.24, 0.03, 8.07], [3.35, 4.12, 8.28], [0.75, 3.83, 8.63], [3.79, 7.84, 10.16], [-0.06, 7.83, 10.21], [0.01, 3.99, 10.63], [4.28, 4.07, 10.7], [3.19, 5.99, 11.41], [0.85, 5.76, 11.46], [3.09, 1.98, 11.47], [0.6, 2.17, 11.6], [3.78, 6.13, 13.68], [6.26, 5.9, 13.81], [4.05, 1.79, 13.84], [6.38, 2.03, 13.85], [1.09, 0.14, 14.6], [3.22, 0.04, 14.7], [3.17, 3.93, 14.91], [0.65, 3.87, 15.08], [3.82, 7.8, 16.73], [-0.06, 7.86, 16.9], [-0.02, 3.97, 17.11], [4.26, 4.07, 17.21], [3.14, 5.96, 17.96], [0.82, 5.72, 17.97], [3.09, 1.98, 18.0], [0.61, 2.2, 18.13], [3.84, 6.05, 20.14], [6.31, 5.82, 20.41], [4.13, 1.64, 20.38], [0.07, 1.93, 20.47], [1.1, 0.11, 21.45], [3.1, 15.65, 21.32], [3.23, 3.8, 21.23], [0.76, 3.86, 21.68], [3.89, 7.79, 23.12], [-0.01, 7.78, 23.14], [0.06, 4.14, 23.69], [4.36, 4.16, 23.48], [3.21, 5.96, 24.33], [0.88, 5.94, 24.6], [3.17, 1.97, 24.19], [0.79, 2.54, 24.89], [3.63, 14.08, 6.93], [5.87, 13.69, 7.81], [3.98, 9.7, 7.25], [6.09, 9.74, 7.99], [1.02, 7.92, 7.86], [3.17, 7.89, 8.07], [3.29, 11.98, 8.28], [0.68, 11.69, 8.63], [3.72, 15.7, 10.16], [-0.13, 15.69, 10.21], [-0.06, 11.84, 10.63], [4.21, 11.93, 10.7], [3.13, 13.85, 11.41], [0.79, 13.62, 11.46], [3.02, 9.84, 11.47], [0.53, 10.03, 11.6], [3.71, 13.99, 13.68], [6.2, 13.76, 13.81], [3.99, 9.65, 13.84], [6.31, 9.88, 13.85], [1.03, 8.0, 14.6], [3.15, 7.89, 14.7], [3.1, 11.79, 14.91], [0.58, 11.73, 15.08], [3.75, 15.66, 16.73], [-0.13, 15.72, 16.9], [-0.08, 11.82, 17.11], [4.19, 11.93, 17.21], [3.08, 13.81, 17.96], [0.76, 13.58, 17.97], [3.03, 9.83, 18.0], [0.54, 10.06, 18.13], [3.76, 13.97, 20.16], [6.28, 13.77, 20.44], [4.16, 9.52, 20.21], [0.04, 9.95, 20.42], [1.13, 7.98, 20.92], [3.24, 7.84, 21.12], [3.17, 11.67, 21.0], [0.74, 11.7, 21.72], [3.79, 15.43, 23.33], [6.31, 0.13, 24.49], [-0.04, 11.57, 23.73], [4.3, 11.71, 23.31], [3.15, 13.4, 24.38], [0.79, 13.25, 24.81], [2.88, 9.85, 24.15], [0.51, 9.75, 24.72], [0.78, 6.4, 37.87], [3.98, 6.4, 36.62], [0.77, 7.98, 36.8], [2.76, 7.97, 36.76], [5.18, 7.98, 36.77], [0.78, 6.4, 35.52], [3.99, 6.41, 34.76], [0.78, 6.41, 33.58], [3.97, 7.98, 33.55], [5.94, 7.97, 33.56], [2.01, 7.99, 33.57], [3.99, 6.41, 32.34], [0.79, 6.41, 31.63], [3.98, 6.41, 30.4], [0.77, 7.98, 30.39], [2.74, 7.97, 30.41], [5.21, 7.98, 30.4], [0.78, 6.41, 29.16], [3.97, 6.4, 28.46], [0.76, 6.36, 27.24], [3.95, 7.98, 27.21], [5.92, 7.95, 27.19], [1.96, 7.97, 27.16], [3.96, 6.36, 26.04], [0.75, 9.55, 37.87], [3.95, 9.54, 36.62], [0.74, 11.12, 36.8], [2.73, 11.11, 36.76], [5.15, 11.12, 36.77], [0.76, 9.55, 35.52], [3.96, 9.55, 34.76], [0.76, 9.55, 33.58], [3.95, 11.12, 33.55], [5.91, 11.12, 33.56], [1.98, 11.13, 33.57], [3.96, 9.55, 32.34], [0.76, 9.55, 31.63], [3.96, 9.55, 30.4], [0.75, 11.11, 30.4], [2.71, 11.11, 30.41], [5.18, 11.12, 30.41], [0.76, 9.54, 29.16], [3.95, 9.55, 28.46], [0.71, 9.57, 27.21], [3.92, 11.13, 27.24], [5.89, 11.16, 27.23], [1.95, 11.15, 27.2], [3.95, 9.57, 26.12], [0.73, 12.69, 37.87], [3.93, 12.69, 36.62], [0.72, 14.26, 36.8], [2.7, 14.25, 36.76], [5.13, 14.27, 36.77], [0.73, 12.69, 35.52], [3.93, 12.69, 34.76], [0.73, 12.69, 33.58], [3.92, 14.26, 33.55], [5.89, 14.26, 33.56], [1.95, 14.27, 33.57], [3.93, 12.69, 32.34], [0.74, 12.69, 31.63], [3.93, 12.69, 30.41], [0.72, 14.24, 30.43], [2.69, 14.25, 30.43], [5.16, 14.26, 30.43], [0.74, 12.68, 29.2], [3.91, 12.69, 28.49], [0.73, 12.73, 27.26], [3.93, 14.3, 27.3], [5.89, 14.28, 27.33], [1.96, 14.32, 27.29], [3.89, 12.8, 26.07], [0.83, 0.12, 37.87], [4.03, 0.12, 36.62], [0.82, 1.69, 36.8], [2.81, 1.68, 36.76], [5.23, 1.7, 36.77], [0.83, 0.12, 35.52], [4.04, 0.12, 34.76], [0.84, 0.12, 33.58], [4.02, 1.69, 33.55], [5.99, 1.69, 33.56], [2.06, 1.7, 33.57], [4.04, 0.12, 32.34], [0.84, 0.12, 31.63], [4.04, 0.12, 30.44], [0.82, 1.71, 30.43], [2.79, 1.69, 30.44], [5.26, 1.7, 30.44], [0.84, 0.11, 29.27], [4.03, 0.12, 28.54], [0.83, 0.11, 27.41], [4.03, 1.67, 27.3], [5.99, 1.65, 27.38], [2.06, 1.64, 27.31], [4.17, 0.13, 26.14], [0.81, 3.26, 37.87], [4.01, 3.26, 36.62], [0.79, 4.83, 36.8], [2.78, 4.82, 36.76], [5.21, 4.84, 36.77], [0.81, 3.26, 35.52], [4.01, 3.26, 34.76], [0.81, 3.26, 33.58], [4.0, 4.83, 33.55], [5.96, 4.83, 33.56], [2.03, 4.84, 33.57], [4.01, 3.26, 32.34], [0.81, 3.26, 31.63], [4.01, 3.27, 30.43], [0.8, 4.84, 30.4], [2.76, 4.84, 30.42], [5.23, 4.85, 30.42], [0.82, 3.27, 29.21], [4.0, 3.26, 28.52], [0.8, 3.21, 27.27], [3.98, 4.8, 27.26], [5.96, 4.78, 27.24], [2.01, 4.8, 27.23], [4.0, 3.2, 26.18]], "relaxed_positions_A": [[3.69, 6.22, 6.93], [5.93, 5.83, 7.81], [4.04, 1.84, 7.25], [6.16, 1.88, 7.99], [1.08, 0.06, 7.86], [3.24, 0.03, 8.07], [3.35, 4.12, 8.28], [0.75, 3.83, 8.63], [3.79, 7.84, 10.16], [-0.06, 7.83, 10.21], [0.01, 3.99, 10.63], [4.28, 4.07, 10.7], [3.19, 5.99, 11.41], [0.85, 5.76, 11.46], [3.09, 1.98, 11.47], [0.6, 2.17, 11.6], [3.78, 6.13, 13.68], [6.26, 5.9, 13.81], [4.05, 1.79, 13.84], [6.38, 2.03, 13.85], [1.09, 0.14, 14.6], [3.22, 0.04, 14.7], [3.17, 3.93, 14.91], [0.65, 3.87, 15.08], [3.82, 7.8, 16.73], [-0.06, 7.86, 16.9], [-0.02, 3.97, 17.11], [4.26, 4.07, 17.21], [3.14, 5.96, 17.96], [0.82, 5.72, 17.97], [3.09, 1.98, 18.0], [0.61, 2.2, 18.13], [3.83, 6.06, 20.15], [6.3, 5.83, 20.37], [4.12, 1.67, 20.39], [0.06, 1.94, 20.45], [1.11, 0.12, 21.46], [3.11, 15.66, 21.3], [3.21, 3.84, 21.26], [0.73, 3.88, 21.69], [3.88, 7.78, 23.13], [-0.03, 7.81, 23.19], [0.02, 4.13, 23.7], [4.31, 4.1, 23.54], [3.17, 5.94, 24.33], [0.84, 5.93, 24.61], [3.09, 1.91, 24.13], [0.76, 2.53, 24.9], [3.63, 14.08, 6.93], [5.87, 13.69, 7.81], [3.98, 9.7, 7.25], [6.09, 9.74, 7.99], [1.02, 7.92, 7.86], [3.17, 7.89, 8.07], [3.29, 11.98, 8.28], [0.68, 11.69, 8.63], [3.72, 15.7, 10.16], [-0.13, 15.69, 10.21], [-0.06, 11.84, 10.63], [4.21, 11.93, 10.7], [3.13, 13.85, 11.41], [0.79, 13.62, 11.46], [3.02, 9.84, 11.47], [0.53, 10.03, 11.6], [3.71, 13.99, 13.68], [6.2, 13.76, 13.81], [3.99, 9.65, 13.84], [6.31, 9.88, 13.85], [1.03, 8.0, 14.6], [3.15, 7.89, 14.7], [3.1, 11.79, 14.91], [0.58, 11.73, 15.08], [3.75, 15.66, 16.73], [-0.13, 15.72, 16.9], [-0.08, 11.82, 17.11], [4.19, 11.93, 17.21], [3.08, 13.81, 17.96], [0.76, 13.58, 17.97], [3.03, 9.83, 18.0], [0.54, 10.06, 18.13], [3.78, 13.98, 20.16], [6.31, 13.79, 20.41], [4.13, 9.54, 20.24], [0.02, 9.94, 20.41], [1.11, 7.98, 20.96], [3.22, 7.85, 21.13], [3.16, 11.71, 21.02], [0.73, 11.71, 21.71], [3.83, 15.42, 23.31], [6.36, 0.08, 24.48], [-0.04, 11.6, 23.72], [4.29, 11.71, 23.33], [3.15, 13.41, 24.4], [0.78, 13.28, 24.82], [2.9, 9.84, 24.18], [0.52, 9.78, 24.72], [0.77, 6.4, 37.87], [3.97, 6.4, 36.62], [0.76, 7.97, 36.8], [2.75, 7.97, 36.76], [5.17, 7.98, 36.77], [0.77, 6.4, 35.52], [3.98, 6.4, 34.76], [0.77, 6.41, 33.58], [3.96, 7.98, 33.55], [5.93, 7.97, 33.57], [2.0, 7.98, 33.57], [3.98, 6.41, 32.35], [0.78, 6.4, 31.64], [3.98, 6.41, 30.41], [0.77, 7.98, 30.39], [2.72, 7.97, 30.41], [5.21, 7.98, 30.4], [0.78, 6.41, 29.17], [3.96, 6.4, 28.5], [0.75, 6.36, 27.25], [3.94, 7.96, 27.23], [5.91, 7.95, 27.2], [1.96, 7.97, 27.15], [3.95, 6.36, 26.02], [0.74, 9.55, 37.87], [3.95, 9.54, 36.62], [0.73, 11.12, 36.8], [2.72, 11.11, 36.76], [5.15, 11.12, 36.77], [0.75, 9.55, 35.52], [3.95, 9.55, 34.76], [0.75, 9.55, 33.58], [3.94, 11.12, 33.55], [5.9, 11.12, 33.57], [1.97, 11.13, 33.57], [3.95, 9.55, 32.35], [0.75, 9.55, 31.64], [3.95, 9.55, 30.4], [0.74, 11.11, 30.4], [2.7, 11.11, 30.41], [5.18, 11.12, 30.41], [0.75, 9.54, 29.16], [3.93, 9.55, 28.47], [0.7, 9.57, 27.22], [3.91, 11.13, 27.25], [5.88, 11.16, 27.25], [1.94, 11.15, 27.21], [3.96, 9.56, 26.14], [0.72, 12.69, 37.87], [3.92, 12.69, 36.62], [0.71, 14.26, 36.8], [2.7, 14.25, 36.76], [5.12, 14.27, 36.77], [0.72, 12.69, 35.52], [3.93, 12.69, 34.76], [0.72, 12.69, 33.58], [3.91, 14.26, 33.55], [5.88, 14.26, 33.57], [1.94, 14.27, 33.57], [3.92, 12.69, 32.35], [0.73, 12.69, 31.64], [3.93, 12.69, 30.41], [0.72, 14.25, 30.43], [2.67, 14.25, 30.43], [5.16, 14.26, 30.43], [0.73, 12.68, 29.21], [3.91, 12.68, 28.5], [0.71, 12.73, 27.29], [3.92, 14.31, 27.31], [5.86, 14.28, 27.34], [1.97, 14.31, 27.31], [3.88, 12.78, 26.09], [0.82, 0.12, 37.87], [4.02, 0.11, 36.62], [0.81, 1.69, 36.8], [2.8, 1.68, 36.76], [5.22, 1.69, 36.77], [0.82, 0.12, 35.52], [4.03, 0.12, 34.76], [0.83, 0.12, 33.58], [4.02, 1.69, 33.55], [5.98, 1.69, 33.57], [2.05, 1.7, 33.57], [4.03, 0.12, 32.35], [0.83, 0.12, 31.64], [4.03, 0.12, 30.44], [0.82, 1.7, 30.43], [2.78, 1.69, 30.44], [5.26, 1.7, 30.44], [0.83, 0.11, 29.27], [4.02, 0.15, 28.56], [0.83, 0.11, 27.41], [4.03, 1.66, 27.28], [5.98, 1.65, 27.38], [2.05, 1.65, 27.3], [4.15, 0.14, 26.1], [0.8, 3.26, 37.87], [4.0, 3.26, 36.62], [0.78, 4.83, 36.8], [2.77, 4.82, 36.76], [5.2, 4.84, 36.77], [0.8, 3.26, 35.52], [4.0, 3.26, 34.76], [0.8, 3.26, 33.58], [3.99, 4.83, 33.55], [5.96, 4.83, 33.57], [2.02, 4.84, 33.57], [4.0, 3.26, 32.35], [0.81, 3.26, 31.64], [4.01, 3.27, 30.42], [0.79, 4.84, 30.4], [2.75, 4.83, 30.42], [5.24, 4.84, 30.41], [0.81, 3.28, 29.21], [3.99, 3.26, 28.52], [0.79, 3.21, 27.29], [3.97, 4.82, 27.27], [5.94, 4.78, 27.26], [2.01, 4.8, 27.24], [4.0, 3.22, 26.23]], "largest_force_eV_per_A": 0.06}, "run_times": ["structure search with the learned potential PET-MAD and D3 (216 atoms): 472 s on 16 vCPUs (AMD EPYC).", "r²SCAN+rVV10 potentials and edges of a bulk crystal in our DFT code (16 atoms): 14 s on 16 vCPUs (AMD EPYC).", "HSE06 band edges of a bulk crystal in our DFT code (16 atoms): 9 s on 16 vCPUs (AMD EPYC).", "r²SCAN+rVV10 relaxation of a slab in our DFT code, 3 runs (96 to 216 atoms): 100 to 872 s each on 16 vCPUs (AMD EPYC, Intel Xeon).", "r²SCAN+rVV10 single point of a slab in our DFT code (216 atoms): 331 s on 60 vCPUs (AMD EPYC).", "r²SCAN+rVV10 single point of a slab in our DFT code, 2 runs (96 to 120 atoms): 44 to 88 s each on 16 vCPUs (AMD EPYC)."]}